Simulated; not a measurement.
{"formula": "SrS4O13", "space_group": "C2/c", "property": "infrared spectrum", "method": {"name": "r²SCAN, from the harmonic vibrations at Γ and the Born charges", "program": "dft", "known_error": "In our tests of r²SCAN on 200 measured infrared and Raman lines of 41 crystals, half of the frequencies were within 1.6% and nine in ten within 7%, soft ones worst, but no intensity was compared with a measurement."}, "notes": ["By symmetry, the optical modes are 26Ag + 28Bg, seen in Raman spectra alone; and 25Au + 26Bu, seen in infrared spectra alone.", "Only a few kinds of bond are examined in naming a mode's motion, so it may also stretch others.", "The lines are at their harmonic, transverse frequencies. Stability away from Γ wasn't calculated. Intensities are areas, averaged over directions and for a mole of the formula as it's written. A relative one has the largest as 100, and is null where symmetry forbids the line. Brackets give the direction of the field that is absorbed. Only the main shares of the kinetic energy are given.", "The remaining notes are on the crystal's structure and ground state.", "The gap in r²SCAN is typically 20 to 30% too narrow, by our tests."], "caution": "Some of these results are doubtful; see the notes after them.", "structure": {"cell": {"a": 9.079, "b": 11.556, "c": 9.392, "beta": 98.34}, "sites": [["Sr", "4e", 0, 0.1926, 0.25], ["S", "8f", 0.1006, 0.3307, 0.8845], ["S", "8f", 0.2389, 0.0534, 0.5778], ["O", "4e", 0, 0.6045, 0.25], ["O", "8f", 0.006, 0.2611, 0.9577], ["O", "8f", 0.1254, 0.0072, 0.1388], ["O", "8f", 0.1456, 0.4373, 0.9756], ["O", "8f", 0.1537, 0.3837, 0.3256], ["O", "8f", 0.1987, 0.1017, 0.4371], ["O", "8f", 0.2223, 0.2775, 0.8298]], "relaxed_in": "r²SCAN", "starting_structure": "a guess, made by putting other elements into another crystal's structure, and relaxing or resizing it with learned potentials"}, "values": {"infrared_active_lines": 51, "strongest_line_cm-1": 1406, "its_intensity_km_per_mol": 1147, "total_intensity_km_per_mol": 9889, "highest_polar_longitudinal_frequency_cm-1": 1449, "lines": [{"frequency_cm-1": 43, "symmetry": "Bu (⊥ b)", "relative_intensity": 0, "raman_active": false, "kinetic_energy": "O 71%, S 27%"}, {"frequency_cm-1": 52, "symmetry": "Ag", "relative_intensity": null, "raman_active": true, "kinetic_energy": "O 64%, S 35%"}, {"frequency_cm-1": 55, "symmetry": "Bg", "relative_intensity": null, "raman_active": true, "kinetic_energy": "O 73%, S 23%"}, {"frequency_cm-1": 71, "symmetry": "Ag", "relative_intensity": null, "raman_active": true, "kinetic_energy": "O 46%, Sr 40%"}, {"frequency_cm-1": 72, "symmetry": "Bg", "relative_intensity": null, "raman_active": true, "kinetic_energy": "O 53%, S 24%, Sr 23%"}, {"frequency_cm-1": 75, "symmetry": "Bg", "relative_intensity": null, "raman_active": true, "kinetic_energy": "O 58%, Sr 21%, S 21%"}, {"frequency_cm-1": 86, "symmetry": "Au (∥ b)", "relative_intensity": 0, "raman_active": false, "kinetic_energy": "O 70%, S 19%"}, {"frequency_cm-1": 89, "symmetry": "Bg", "relative_intensity": null, "raman_active": true, "kinetic_energy": "Sr 51%, O 39%"}, {"frequency_cm-1": 89, "symmetry": "Bu (⊥ b)", "relative_intensity": 8, "raman_active": false, "kinetic_energy": "Sr 60%, O 29%"}, {"frequency_cm-1": 94, "symmetry": "Ag", "relative_intensity": null, "raman_active": true, "kinetic_energy": "O 62%, S 23%, Sr 15%"}, {"frequency_cm-1": 97, "symmetry": "Bg", "relative_intensity": null, "raman_active": true, "kinetic_energy": "O 56%, Sr 33%"}, {"frequency_cm-1": 102, "symmetry": "Au (∥ b)", "relative_intensity": 5, "raman_active": false, "kinetic_energy": "O 56%, Sr 26%, S 18%"}, {"frequency_cm-1": 104, "symmetry": "Au (∥ b)", "relative_intensity": 0, "raman_active": false, "kinetic_energy": "O 83%, S 15%"}, {"frequency_cm-1": 105, "symmetry": "Ag", "relative_intensity": null, "raman_active": true, "kinetic_energy": "O 64%, S 23%"}, {"frequency_cm-1": 105, "symmetry": "Bu (⊥ b)", "relative_intensity": 4, "raman_active": false, "kinetic_energy": "O 62%, S 20%, Sr 18%"}, {"frequency_cm-1": 113, "symmetry": "Bg", "relative_intensity": null, "raman_active": true, "kinetic_energy": "O 74%, S 19%"}, {"frequency_cm-1": 118, "symmetry": "Bu (⊥ b)", "relative_intensity": 4, "raman_active": false, "kinetic_energy": "O 69%, Sr 23%"}, {"frequency_cm-1": 119, "symmetry": "Au (∥ b)", "relative_intensity": 1, "raman_active": false, "kinetic_energy": "O 65%, S 25%", "motion": "shifts SO₃ groups"}, {"frequency_cm-1": 120, "symmetry": "Bg", "relative_intensity": null, "raman_active": true, "kinetic_energy": "O 76%, S 22%"}, {"frequency_cm-1": 125, "symmetry": "Ag", "relative_intensity": null, "raman_active": true, "kinetic_energy": "O 94%", "motion": "turns SO₃ groups"}, {"frequency_cm-1": 129, "symmetry": "Bg", "relative_intensity": null, "raman_active": true, "kinetic_energy": "O 60%, Sr 23%, S 18%"}, {"frequency_cm-1": 131, "symmetry": "Bu (⊥ b)", "relative_intensity": 2, "raman_active": false, "kinetic_energy": "O 89%"}, {"frequency_cm-1": 132, "symmetry": "Au (∥ b)", "relative_intensity": 7, "raman_active": false, "kinetic_energy": "O 59%, Sr 27%"}, {"frequency_cm-1": 134, "symmetry": "Ag", "relative_intensity": null, "raman_active": true, "kinetic_energy": "O 51%, Sr 28%, S 20%", "motion": "shifts SO₃ groups"}, {"frequency_cm-1": 137, "symmetry": "Bu (⊥ b)", "relative_intensity": 1, "raman_active": false, "kinetic_energy": "O 84%"}, {"frequency_cm-1": 144, "symmetry": "Bu (⊥ b)", "relative_intensity": 13, "raman_active": false, "kinetic_energy": "Sr 47%, O 46%"}, {"frequency_cm-1": 146, "symmetry": "Bg", "relative_intensity": null, "raman_active": true, "kinetic_energy": "O 57%, Sr 28%, S 15%"}, {"frequency_cm-1": 155, "symmetry": "Au (∥ b)", "relative_intensity": 0, "raman_active": false, "kinetic_energy": "O 89%", "motion": "bends S₂O₇ groups"}, {"frequency_cm-1": 177, "symmetry": "Bu (⊥ b)", "relative_intensity": 1, "raman_active": false, "kinetic_energy": "O 92%"}, {"frequency_cm-1": 184, "symmetry": "Ag", "relative_intensity": null, "raman_active": true, "kinetic_energy": "O 80%, S 20%"}, {"frequency_cm-1": 185, "symmetry": "Au (∥ b)", "relative_intensity": 0, "raman_active": false, "kinetic_energy": "O 83%, S 16%"}, {"frequency_cm-1": 189, "symmetry": "Ag", "relative_intensity": null, "raman_active": true, "kinetic_energy": "O 95%", "motion": "bends S₂O₇ groups"}, {"frequency_cm-1": 197, "symmetry": "Bg", "relative_intensity": null, "raman_active": true, "kinetic_energy": "O 91%"}, {"frequency_cm-1": 244, "symmetry": "Bu (⊥ b)", "relative_intensity": 23, "raman_active": false, "kinetic_energy": "O 60%, S 40%"}, {"frequency_cm-1": 249, "symmetry": "Au (∥ b)", "relative_intensity": 5, "raman_active": false, "kinetic_energy": "O 81%, S 19%"}, {"frequency_cm-1": 255, "symmetry": "Ag", "relative_intensity": null, "raman_active": true, "kinetic_energy": "O 84%, S 16%"}, {"frequency_cm-1": 258, "symmetry": "Bg", "relative_intensity": null, "raman_active": true, "kinetic_energy": "O 64%, S 33%"}, {"frequency_cm-1": 265, "symmetry": "Ag", "relative_intensity": null, "raman_active": true, "kinetic_energy": "O 89%"}, {"frequency_cm-1": 266, "symmetry": "Bg", "relative_intensity": null, "raman_active": true, "kinetic_energy": "O 86%"}, {"frequency_cm-1": 267, "symmetry": "Bu (⊥ b)", "relative_intensity": 0, "raman_active": false, "kinetic_energy": "O 87%"}, {"frequency_cm-1": 269, "symmetry": "Au (∥ b)", "relative_intensity": 5, "raman_active": false, "kinetic_energy": "O 90%"}, {"frequency_cm-1": 304, "symmetry": "Bu (⊥ b)", "relative_intensity": 0, "raman_active": false, "kinetic_energy": "O 91%", "motion": "turns SO₃ groups"}, {"frequency_cm-1": 305, "symmetry": "Bg", "relative_intensity": null, "raman_active": true, "kinetic_energy": "O 91%", "motion": "turns SO₃ groups"}, {"frequency_cm-1": 308, "symmetry": "Au (∥ b)", "relative_intensity": 1, "raman_active": false, "kinetic_energy": "O 89%"}, {"frequency_cm-1": 308, "symmetry": "Ag", "relative_intensity": null, "raman_active": true, "kinetic_energy": "O 86%"}, {"frequency_cm-1": 341, "symmetry": "Ag", "relative_intensity": null, "raman_active": true, "kinetic_energy": "O 77%, S 23%", "motion": "bends S₂O₇ groups"}, {"frequency_cm-1": 348, "symmetry": "Au (∥ b)", "relative_intensity": 6, "raman_active": false, "kinetic_energy": "O 79%, S 21%", "motion": "bends S₂O₇ groups"}, {"frequency_cm-1": 398, "symmetry": "Bu (⊥ b)", "relative_intensity": 6, "raman_active": false, "kinetic_energy": "O 92%", "motion": "bends S₂O₇ groups"}, {"frequency_cm-1": 400, "symmetry": "Bg", "relative_intensity": null, "raman_active": true, "kinetic_energy": "O 96%", "motion": "bends S₂O₇ groups"}, {"frequency_cm-1": 403, "symmetry": "Au (∥ b)", "relative_intensity": 2, "raman_active": false, "kinetic_energy": "O 93%", "motion": "bends S₂O₇ groups"}, {"frequency_cm-1": 408, "symmetry": "Ag", "relative_intensity": null, "raman_active": true, "kinetic_energy": "O 94%", "motion": "bends S₂O₇ groups"}, {"frequency_cm-1": 443, "symmetry": "Bu (⊥ b)", "relative_intensity": 68, "raman_active": false, "kinetic_energy": "O 70%, S 30%", "motion": "bends S₂O₇ groups"}, {"frequency_cm-1": 464, "symmetry": "Bg", "relative_intensity": null, "raman_active": true, "kinetic_energy": "O 74%, S 25%", "motion": "bends S₂O₇ groups"}, {"frequency_cm-1": 485, "symmetry": "Au (∥ b)", "relative_intensity": 28, "raman_active": false, "kinetic_energy": "O 84%, S 16%", "motion": "bends S₂O₇ groups"}, {"frequency_cm-1": 490, "symmetry": "Ag", "relative_intensity": null, "raman_active": true, "kinetic_energy": "O 88%", "motion": "bends S₂O₇ groups"}, {"frequency_cm-1": 496, "symmetry": "Bu (⊥ b)", "relative_intensity": 21, "raman_active": false, "kinetic_energy": "O 84%, S 16%", "motion": "bends S₂O₇ groups"}, {"frequency_cm-1": 496, "symmetry": "Bg", "relative_intensity": null, "raman_active": true, "kinetic_energy": "O 78%, S 22%"}, {"frequency_cm-1": 519, "symmetry": "Bu (⊥ b)", "relative_intensity": 2, "raman_active": false, "kinetic_energy": "O 67%, S 33%"}, {"frequency_cm-1": 521, "symmetry": "Au (∥ b)", "relative_intensity": 57, "raman_active": false, "kinetic_energy": "O 60%, S 40%", "motion": "bends SO₃ groups"}, {"frequency_cm-1": 525, "symmetry": "Ag", "relative_intensity": null, "raman_active": true, "kinetic_energy": "O 58%, S 42%", "motion": "bends SO₃ groups"}, {"frequency_cm-1": 526, "symmetry": "Bg", "relative_intensity": null, "raman_active": true, "kinetic_energy": "O 80%, S 20%"}, {"frequency_cm-1": 533, "symmetry": "Ag", "relative_intensity": null, "raman_active": true, "kinetic_energy": "O 81%, S 19%", "motion": "bends SO₃ groups"}, {"frequency_cm-1": 534, "symmetry": "Bu (⊥ b)", "relative_intensity": 7, "raman_active": false, "kinetic_energy": "O 79%, S 21%", "motion": "bends SO₃ groups"}, {"frequency_cm-1": 538, "symmetry": "Au (∥ b)", "relative_intensity": 1, "raman_active": false, "kinetic_energy": "O 81%, S 19%", "motion": "bends SO₃ groups"}, {"frequency_cm-1": 541, "symmetry": "Bg", "relative_intensity": null, "raman_active": true, "kinetic_energy": "O 78%, S 22%", "motion": "bends SO₃ groups"}, {"frequency_cm-1": 545, "symmetry": "Au (∥ b)", "relative_intensity": 4, "raman_active": false, "kinetic_energy": "O 79%, S 21%", "motion": "bends SO₃ groups"}, {"frequency_cm-1": 547, "symmetry": "Bu (⊥ b)", "relative_intensity": 16, "raman_active": false, "kinetic_energy": "O 72%, S 28%"}, {"frequency_cm-1": 550, "symmetry": "Ag", "relative_intensity": null, "raman_active": true, "kinetic_energy": "O 77%, S 22%", "motion": "bends SO₃ groups"}, {"frequency_cm-1": 566, "symmetry": "Bg", "relative_intensity": null, "raman_active": true, "kinetic_energy": "O 73%, S 27%", "motion": "bends S₂O₇ groups"}, {"frequency_cm-1": 580, "symmetry": "Bu (⊥ b)", "relative_intensity": 0, "raman_active": false, "kinetic_energy": "O 72%, S 27%", "motion": "bends S₂O₇ groups"}, {"frequency_cm-1": 588, "symmetry": "Bg", "relative_intensity": null, "raman_active": true, "kinetic_energy": "O 70%, S 30%", "motion": "bends S₂O₇ groups"}, {"frequency_cm-1": 608, "symmetry": "Au (∥ b)", "relative_intensity": 0, "raman_active": false, "kinetic_energy": "O 81%, S 19%", "motion": "bends S₂O₇ groups"}, {"frequency_cm-1": 612, "symmetry": "Ag", "relative_intensity": null, "raman_active": true, "kinetic_energy": "O 83%, S 17%", "motion": "bends S₂O₇ groups"}, {"frequency_cm-1": 627, "symmetry": "Bu (⊥ b)", "relative_intensity": 19, "raman_active": false, "kinetic_energy": "O 84%, S 16%", "motion": "bends S₂O₇ groups"}, {"frequency_cm-1": 636, "symmetry": "Bg", "relative_intensity": null, "raman_active": true, "kinetic_energy": "O 83%, S 17%", "motion": "bends S₂O₇ groups"}, {"frequency_cm-1": 648, "symmetry": "Au (∥ b)", "relative_intensity": 3, "raman_active": false, "kinetic_energy": "O 77%, S 23%", "motion": "bends S₂O₇ groups"}, {"frequency_cm-1": 648, "symmetry": "Ag", "relative_intensity": null, "raman_active": true, "kinetic_energy": "O 76%, S 24%", "motion": "bends S₂O₇ groups"}, {"frequency_cm-1": 719, "symmetry": "Au (∥ b)", "relative_intensity": 15, "raman_active": false, "kinetic_energy": "O 55%, S 45%", "motion": "stretches S–O symmetrically"}, {"frequency_cm-1": 728, "symmetry": "Ag", "relative_intensity": null, "raman_active": true, "kinetic_energy": "O 53%, S 47%", "motion": "stretches S–O symmetrically"}, {"frequency_cm-1": 754, "symmetry": "Bu (⊥ b)", "relative_intensity": 72, "raman_active": false, "kinetic_energy": "O 85%", "motion": "stretches S–O antisymmetrically"}, {"frequency_cm-1": 791, "symmetry": "Bg", "relative_intensity": null, "raman_active": true, "kinetic_energy": "O 76%, S 24%", "motion": "stretches S–O antisymmetrically"}, {"frequency_cm-1": 918, "symmetry": "Bu (⊥ b)", "relative_intensity": 13, "raman_active": false, "kinetic_energy": "O 84%, S 16%", "motion": "stretches S–O"}, {"frequency_cm-1": 918, "symmetry": "Bg", "relative_intensity": null, "raman_active": true, "kinetic_energy": "O 85%, S 15%", "motion": "stretches S–O"}, {"frequency_cm-1": 937, "symmetry": "Ag", "relative_intensity": null, "raman_active": true, "kinetic_energy": "O 69%, S 31%", "motion": "stretches S–O"}, {"frequency_cm-1": 943, "symmetry": "Au (∥ b)", "relative_intensity": 56, "raman_active": false, "kinetic_energy": "O 68%, S 32%", "motion": "stretches S–O"}, {"frequency_cm-1": 1096, "symmetry": "Bu (⊥ b)", "relative_intensity": 4, "raman_active": false, "kinetic_energy": "O 96%", "motion": "stretches S–O symmetrically"}, {"frequency_cm-1": 1098, "symmetry": "Au (∥ b)", "relative_intensity": 10, "raman_active": false, "kinetic_energy": "O 95%", "motion": "stretches S–O symmetrically"}, {"frequency_cm-1": 1100, "symmetry": "Bg", "relative_intensity": null, "raman_active": true, "kinetic_energy": "O 95%", "motion": "stretches S–O symmetrically"}, {"frequency_cm-1": 1101, "symmetry": "Ag", "relative_intensity": null, "raman_active": true, "kinetic_energy": "O 94%", "motion": "stretches S–O symmetrically"}, {"frequency_cm-1": 1201, "symmetry": "Bu (⊥ b)", "relative_intensity": 0, "raman_active": false, "kinetic_energy": "O 72%, S 28%", "motion": "stretches S–O"}, {"frequency_cm-1": 1207, "symmetry": "Bg", "relative_intensity": null, "raman_active": true, "kinetic_energy": "O 71%, S 29%", "motion": "stretches S–O"}, {"frequency_cm-1": 1232, "symmetry": "Au (∥ b)", "relative_intensity": 50, "raman_active": false, "kinetic_energy": "O 70%, S 30%", "motion": "stretches S–O"}, {"frequency_cm-1": 1242, "symmetry": "Ag", "relative_intensity": null, "raman_active": true, "kinetic_energy": "O 69%, S 31%", "motion": "stretches S–O"}, {"frequency_cm-1": 1330, "symmetry": "Ag", "relative_intensity": null, "raman_active": true, "kinetic_energy": "O 56%, S 44%", "motion": "stretches S–O antisymmetrically"}, {"frequency_cm-1": 1333, "symmetry": "Bu (⊥ b)", "relative_intensity": 65, "raman_active": false, "kinetic_energy": "O 55%, S 45%", "motion": "stretches S–O antisymmetrically"}, {"frequency_cm-1": 1341, "symmetry": "Bu (⊥ b)", "relative_intensity": 97, "raman_active": false, "kinetic_energy": "O 55%, S 45%", "motion": "stretches S–O antisymmetrically"}, {"frequency_cm-1": 1341, "symmetry": "Bg", "relative_intensity": null, "raman_active": true, "kinetic_energy": "O 55%, S 45%", "motion": "stretches S–O antisymmetrically"}, {"frequency_cm-1": 1346, "symmetry": "Bg", "relative_intensity": null, "raman_active": true, "kinetic_energy": "O 55%, S 45%", "motion": "stretches S–O antisymmetrically"}, {"frequency_cm-1": 1349, "symmetry": "Au (∥ b)", "relative_intensity": 31, "raman_active": false, "kinetic_energy": "O 55%, S 45%", "motion": "stretches S–O antisymmetrically"}, {"frequency_cm-1": 1362, "symmetry": "Au (∥ b)", "relative_intensity": 24, "raman_active": false, "kinetic_energy": "O 55%, S 45%", "motion": "stretches S–O antisymmetrically"}, {"frequency_cm-1": 1363, "symmetry": "Ag", "relative_intensity": null, "raman_active": true, "kinetic_energy": "O 55%, S 45%", "motion": "stretches S–O antisymmetrically"}, {"frequency_cm-1": 1382, "symmetry": "Ag", "relative_intensity": null, "raman_active": true, "kinetic_energy": "O 54%, S 46%", "motion": "stretches S–O antisymmetrically"}, {"frequency_cm-1": 1402, "symmetry": "Bg", "relative_intensity": null, "raman_active": true, "kinetic_energy": "O 54%, S 46%", "motion": "stretches S–O antisymmetrically"}, {"frequency_cm-1": 1406, "symmetry": "Bu (⊥ b)", "relative_intensity": 100, "raman_active": false, "kinetic_energy": "O 54%, S 46%", "motion": "stretches S–O antisymmetrically"}, {"frequency_cm-1": 1418, "symmetry": "Au (∥ b)", "relative_intensity": 0, "raman_active": false, "kinetic_energy": "O 54%, S 46%", "motion": "stretches S–O antisymmetrically"}]}, "ground_state": {"method": "r²SCAN", "program": "dft", "energy_above_hull_meV_per_atom": 0, "magnetic_order": "none"}, "notes_on_the_results": {"notes": ["The second strongest line, at 1341 cm⁻¹, is 97% as strong as the strongest, so a small error could make them change places.", "The Born charges, as means over directions and each element's atoms, are 2.93 for Sr, 3.43 for S and −1.28 for O. A line's dipole needn't follow from the mean Born charges, since their principal values run from 2.83 to 4.07 for S and from −3.29 to −0.65 for O."]}, "run_times": {"this_property": ["r²SCAN DFPT Γ-point phonons, permittivity and Born charges with their ground state (36 atoms, 18 k-points, further k-points of its own for the field's response): 98 s on 16 vCPUs (Intel Xeon)."]}}